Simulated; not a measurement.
{"formula": "Ca3SeO6", "space_group": "P2_1/c", "property": "effective masses", "method": {"name": "r²SCAN without spin–orbit coupling or phonons, as the bare bands' conductivity masses, averaged over each edge's carriers at 300 K", "program": "The DFT code and BoltzTraP2 26.3.1", "known_error": "We have no test on bands as narrow as its holes', whose masses depend strongly on the functional, and whose real carriers often hop as small polarons, while in our tests the electrons' masses of 12 semiconductors were 8% off HSE06's."}, "notes": ["A carrier's mass is the harmonic mean over directions.", "The distance to the next band is the least at one k-point, among the states within 0.1 eV of the edge.", "Coordinates of k are in the reciprocal axes of the conventional cell.", "The remaining notes are on the crystal's structure and ground state.", "The gap in r²SCAN is typically 20 to 30% too narrow, by our tests."], "structure": {"cell": {"a": 5.455, "b": 5.657, "c": 9.547, "beta": 125.02}, "sites": [["Ca", "2a", 0, 0, 0], ["Ca", "4e", 0.2328, 0.0532, 0.7474], ["Se", "2d", 0.5, 0, 0.5], ["O", "4e", 0.1885, 0.1764, 0.4562], ["O", "4e", 0.2712, 0.736, 0.4404], ["O", "4e", 0.3786, 0.0405, 0.2814]], "relaxed_in": "r²SCAN", "starting_structure": "a guess, made by putting other elements into another crystal's structure, and relaxing or resizing it with learned potentials"}, "values": {"electron_mass_mₑ": 1.1, "electron_masses_by_direction_mₑ": {"along b": 0.9, "at 3° from the normal to the ab plane": 0.95, "at 3° from a": 1.5}, "electron_density_of_states_mass_mₑ": 1.0, "effective_density_of_conduction_states_at_300_K_per_cm3": 2.7e+19, "conduction_bottom_at": "Γ", "distance_to_the_next_conduction_band_eV": 0.25, "hole_mass_mₑ": 5.7, "hole_masses_by_direction_mₑ": {"at 16° from the normal to the ab plane": 4.3, "along b": 5.6, "at 16° from a": 8.5}, "hole_density_of_states_mass_mₑ": 13, "effective_density_of_valence_states_at_300_K_per_cm3": 1.2e+21, "valence_top_at": "zone-boundary point k = (0, 0.5, 0.5)", "distance_to_the_next_valence_band_eV": 0.0}, "ground_state": {"method": "r²SCAN", "program": "dft", "energy_above_hull_meV_per_atom": 9, "magnetic_order": "none"}, "notes_on_the_results": {"notes": ["Two bands meet at the valence top, to within 5 meV."]}, "run_times": {"this_property": ["r²SCAN single point with band energies, 5 runs (20 atoms, 36 k-points): from 9 s (bands at 67 k-points) to 25 s (bands at 320 k-points) on 16 vCPUs (AMD EPYC), summing to 78 s.", "r²SCAN single point with band energies (20 atoms, 36 k-points, bands at 1 k-point): 9 s on 4 vCPUs (AMD EPYC).", "BoltzTraP2, band interpolation and Boltzmann transport (20 atoms, 8 bands, 583 irreducible k-points): 7 s on 4 vCPUs (AMD EPYC).", "Together these used 22 vCPU-minutes."]}}